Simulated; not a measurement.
{"reaction": "CuCl + Ga(CH3)3 → Cu(CH3) + Ga(CH3)2Cl", "what": "Exchange of ligands in the gas: Cl on Cu changes places with CH3 on the Ga of Ga(CH3)3.", "about": "One reaction of two uncharged molecules in the gas. The first is a precursor for atomic layer or chemical vapour deposition, a fragment of one or the product of its earlier exchanges, and the other a co-reactant, etchant, by-product or radical that it may meet. Such reactions run where doses overlap, and are only analogues of those on a surface. The reaction was listed by rule, so the same pair may react faster in another way, and its molecules may never have been made. Each is taken as a monomer, though some, such as BH3 and many of Al's, dimerise. Formulas show which atoms are joined, and no multiple bonds.", "method": {"program": "PySCF 2.15.1, in Gaussian basis sets with density fitting. Elements beyond Kr have scalar-relativistic core potentials, and lighter ones no relativity.", "search": "The learned potential OrbMol-v2 searched each molecule's shapes, conformers and spins. It sought the path from random guesses with the bonds half made, and by drawing the free molecules together, and followed each saddle down on both sides. Isomers of one complex are taken to interconvert freely.", "structures": "The lowest few forms of each molecule and the lowest path's saddles were relaxed in ωB97X-D3(BJ), in def2-TZVP with def2-SVP on C and H. So were that path's intermediates, and the reactants' complex and the deepest one where the potential binds them by over 34 kJ/mol, in one whole spin. That functional also gave the harmonic vibrations (by finite differences), the dipoles, the Mayer bond orders and the Hirshfeld charges, whose free atoms are spherical, spin-restricted Hartree–Fock ones.", "energies": "Single points on those structures in def2-TZVPD, with no counterpoise correction. ωB97M-V is the main method, and each molecule has the spin that is lowest in it. Open shells are unrestricted, and so is a singlet saddle, pair's complex or molecule with a partly filled d shell, where ωB97X-D3(BJ) finds that lower. Those states were tested for stability only in that functional, from which the others start. The d⁰ molecules of Cr, Ru and Os were tested too, unless a doubt says otherwise, but are taken as open shells only where all four functionals prefer that by 8 kJ/mol or more, since exact exchange favours it. Other singlet molecules are restricted and untested. r²SCAN has no exact exchange, and usually puts barriers too low. Spin–orbit coupling is left out, but for the levels of free O, OH and halogen atoms, which are from separate first-order PBE0 runs in our DFT code.", "CCSD(T)": "On restricted Hartree–Fock orbitals with a frozen core, in def2-TZVPP, plus MP2's change on going to def2-QZVPP. It isn't extrapolated to a complete basis. Transition metals' outer s and p shells, and the d shells of Ga to Br and In to I, are correlated in these valence bases with no counterpoise correction, which overbinds their saddles and complexes (by up to 26 kJ/mol, or 39%, in a few tests in MP2).", "thermal_terms": "Ideal gases at 1 bar, of rigid rotors with unscaled harmonic vibrations, each in one conformer. The entropy of modes under about 100 cm⁻¹ is damped by Grimme's formula. All the methods share these terms.", "rates": "Transition-state theory from the free reactants over each saddle, with Eckart's tunnelling. That is in series with their meeting, as hard spheres 5 Å across, and with the products' parting, by detailed balance with such a meeting (or for a single product, with its falling apart at kT/h). They're forward rates, in the limit of high pressure, with any complex in a steady state. An error of 10 kJ/mol changes one eightfold at 300 °C. The shared entropies' error can be tenfold too, and isn't in the spread."}, "known_errors": ["Against measurements on small molecules, ωB97M-V missed three of our five marks. Its reaction enthalpies are off by 7 kJ/mol on average (8%) in 27 cases with no transition metal, which passed, and by 20 (24%) in 14 with one, which missed. Its 16 rates of abstraction are off threefold on average, which passed. Its 12 other rates are off twentyfold, and their changes between like cases by 106%, which missed. The worst are its only two of transition metals: Ti(NMe2)4 with NH3 is ten million times too slow, for no known reason, and Fe(CO)4 with H2, which changes spin, 20,000 times too fast. Its 20 activation energies are off by 7 kJ/mol (42%), which missed. In that order CCSD(T), which lacks that Ti case, is off by 6%, 16%, elevenfold, eightfold and 21%. Four more cases have no calculated rate. Nearly all the rates are of silanes and germanes, and none is of Mo, W, Ru, Rh or Ir, nor of an exchange between centres, a silylation, an addition to an oxo or a transfer of O.", "In 47 random cases with a rate, most of them small, a separate search from other random starts gave one over ten times higher in 1 (2%), by 300,000 times, and over ten times lower in 2.", "DFT refines only the potential's lowest saddle for a stage, unless that fails. "], "molecules": {"CuCl": {"spin": "singlet", "reacting_bonds": ["Cu–Cl 2.08 Å, order 0.94"], "charges_e": ["Cu +0.42"], "dipole_D": 5.57, "symmetry_number": 1}, "Ga(CH3)3": {"spin": "singlet", "reacting_bonds": ["Ga–C 1.97 Å, order 1.03"], "charges_e": ["Ga +0.52"], "dipole_D": 0.0, "symmetry_number": 6}, "Cu(CH3)": {"spin": "singlet", "reacting_bonds": ["Cu–C 1.91 Å, order 1.11"], "charges_e": ["Cu +0.27"], "dipole_D": 2.47, "symmetry_number": 3}, "Ga(CH3)2Cl": {"spin": "singlet", "reacting_bonds": ["Ga–Cl 2.17 Å, order 1.04"], "charges_e": ["Ga +0.53"], "dipole_D": 2.94, "symmetry_number": 2}}, "reaction_enthalpy_at_298_K_kJ_mol": {"ωB97M-V": -3.5, "PW6B95-D3(BJ)": -12.0, "PBE0-D3(BJ)": -10.9, "r²SCAN-D4": -25.0, "CCSD(T)": -7.2, "range": "21.5 kJ/mol, 183% of their mean size", "signs": "agree"}, "of_which_zero_point_kJ_mol": 0.7, "reaction_entropy_at_298_K_J_mol_K": 1.8, "ωB97M-V_reaction_free_energy_at_1_bar_kJ_mol": {"100 °C": -4.4, "200 °C": -5.0, "300 °C": -5.6, "400 °C": -6.1}, "paths": [{"whole_spin": "singlet", "tries": 64, "path": "The lowest found. A lower one may exist.", "stages": [{"no_barrier": "On the potential the free reactants can fall together into an intermediate with both the old and the new bonds with no barrier. ωB97X-D3(BJ) single points at 26 places on that approach, from +2 to -157 kJ/mol over those molecules in their lowest spins, show none over 4 kJ/mol, though one between two of them wouldn't show, and that functional and basis tend to bind more than ωB97M-V does."}, {"no_barrier": "On the potential the free products can fall together into an intermediate with both the old and the new bonds with no barrier. ωB97X-D3(BJ) single points at 22 places on that approach, from +2 to -155 kJ/mol over those molecules in their lowest spins, show none over 4 kJ/mol, though one between two of them wouldn't show, and that functional and basis tend to bind more than ωB97M-V does."}], "lowest_complexes_found": [{"what": "an intermediate with both the old and the new bonds", "enthalpy_over_the_free_reactants_at_298_K_kJ_mol": {"ωB97M-V": -125.2, "PW6B95-D3(BJ)": -129.5, "PBE0-D3(BJ)": -132.1, "r²SCAN-D4": -157.9, "range": "32.7 kJ/mol, 24% of their mean size", "signs": "agree"}, "entropy_at_298_K_J_mol_K": -145.9, "parting": ["Cu–Cl 2.19 Å, order 0.67", "Ga–C 2.41 Å, order 0.34"], "forming": ["Cu–C 1.98 Å, order 0.76", "Ga–Cl 2.52 Å, order 0.39"], "other_bonds_between_the_two": ["Cu–Ga 2.35 Å, order 0.28"], "charge_on_the_first_reactants_atoms_e": 0.08}]}], "rates": {"no_saddle": "The methods enter only by the reaction's free energy, so their agreement says nothing of the rate's error.", "°C": [100, 200, 300, 400], "log10_rate_constant_cm3_per_molecule_and_s": {"ωB97M-V": [-9.6, -9.6, -9.5, -9.5], "PW6B95-D3(BJ)": [-9.5, -9.5, -9.4, -9.4], "PBE0-D3(BJ)": [-9.5, -9.5, -9.5, -9.4], "r²SCAN-D4": [-9.5, -9.5, -9.4, -9.4], "CCSD(T)": [-9.5, -9.5, -9.5, -9.5], "range": [0.1, 0.1, 0.1, 0.1]}, "ωB97M-V_log10_chance_per_collision": [-0.1, -0.1, -0.1, -0.1], "ωB97M-V_limited_at_300_°C_by": "the reactants' meeting, so this is only a ceiling, and the need to line up can make the real rate far lower"}, "doubts": ["Some of these results are doubtful; see the notes after them."], "notes_on_the_results": {"doubts": ["At 100 °C and 1 bar a complex's free energy in ωB97M-V is 66 kJ/mol under both the free reactants' and the products'. So once collisions have cooled it the pair can be held there, and the products may come far more slowly than this rate, which counts only free reactants."]}, "run_times": ["search over shapes, conformers and spins, with the learned potential OrbMol-v2, 4 runs (2 to 13 atoms): 8 to 24 s each on 4 vCPUs (AMD EPYC, Intel Xeon).", "ωB97X-D3(BJ) relaxations and vibrations, and single points in four functionals, in PySCF, 2 runs (2 to 5 atoms): 22 to 55 s each on 16 vCPUs (AMD EPYC).", "ωB97X-D3(BJ) relaxations and vibrations, and single points in four functionals, in PySCF, 2 runs (10 to 13 atoms): 248 to 341 s each on 4 vCPUs (Intel Xeon).", "search for a reaction's path, with the learned potential OrbMol-v2 (15 atoms): 428 s on 16 vCPUs (AMD EPYC).", "ωB97X-D3(BJ) single points along a path, in PySCF, 2 runs (15 atoms): 416 to 640 s each on 8 vCPUs (AMD EPYC, Intel Xeon).", "ωB97X-D3(BJ) relaxation of a complex, its vibrations, and single points in four functionals, in PySCF (15 atoms): 1,181 s on 8 vCPUs (Intel Xeon).", "CCSD(T) in a triple-zeta basis, and MP2 in that and a quadruple-zeta one, in PySCF, 2 runs (2 to 5 atoms): 59 to 108 s each on 4 vCPUs (AMD EPYC).", "CCSD(T) in a triple-zeta basis, and MP2 in that and a quadruple-zeta one, in PySCF, 2 runs (10 to 13 atoms): 296 to 567 s each on 8 vCPUs (AMD EPYC, Intel Xeon)."]}